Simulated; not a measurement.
{"material": "amorphous Si₂₀Te₈₀", "family": "chalcogenide glasses", "design": {"Ge": 0, "As": 0, "Sb": 0, "Si": 20, "Ga": 0, "chalcogens": {"Te": 100}}, "nominal_atomic_percent": {"Si": 20, "Te": 80.0}, "method": "One small cell of this glass, which a learned potential quenched from the melt. r²SCAN-D3 in the DFT code relaxed the atoms without spin, in a cell whose volume the potential had set, and HSE06 was run on the result. A gap lies between a cell's highest filled and lowest empty levels at Γ. The gap without tail states leaves about four orbitals per hundred atoms out of each band. The formation energy is from the elements' crystals, with no correction. The quench is many orders of magnitude faster than any real melt's, and the glass has no hydrogen or pores, so a deposited film may be denser or lighter. This composition may crystallise or unmix when it is really melted. In tests r²SCAN-D3 lowered the potential's resting cells by 20 to 75 meV/atom, so the potential's structures are approximate.", "check_against_measurements": "None of these values has been checked against measurements.", "atoms_in_the_cell": {"Si": 16, "Te": 64}, "shows_crystalline_order": false, "formation_energy_ev_per_atom": 0.048, "r2scan_gap_ev": 0.81, "r2scan_gap_without_tail_states_ev": 1.199, "hse06_gap_ev": 1.201, "hse06_gap_without_tail_states_ev": 1.619, "relaxation": {"converged": true, "steps": 24, "energy_change_ev": -2.911, "largest_force_left_ev_per_angstrom": 0.046}, "structure_from_the_learned_potential": {"cubic_cell_side_angstrom": 14.331, "positions_angstrom": {"Si": [[3.54, 8.495, 7.878], [1.742, 7.612, 11.246], [1.398, 1.324, 6.784], [5.414, 3.082, 3.011], [14.092, 0.804, 8.423], [10.699, 0.373, 14.231], [4.852, 0.058, 5.693], [6.234, 8.583, 13.989], [3.611, 0.922, 7.504], [13.328, 4.111, 6.868], [12.667, 7.976, 13.22], [13.04, 0.191, 4.186], [7.24, 9.458, 8.727], [6.854, 2.774, 6.667], [6.95, 2.616, 1.23], [8.229, 9.024, 2.037]], "Te": [[13.208, 0.084, 0.248], [6.326, 7.349, 1.873], [11.082, 0.021, 5.78], [13.667, 6.766, 11.217], [10.301, 2.819, 13.763], [14.314, 8.275, 0.77], [8.532, 8.795, 10.807], [11.475, 10.119, 10.276], [10.481, 7.899, 2.051], [12.002, 10.403, 12.983], [3.941, 1.098, 3.566], [3.951, 9.559, 13.591], [10.598, 5.323, 10.941], [1.101, 3.993, 13.221], [4.524, 11.889, 5.799], [2.98, 6.779, 13.285], [11.56, 3.858, 5.052], [1.62, 10.147, 11.308], [9.415, 13.824, 1.889], [0.952, 0.051, 10.519], [4.491, 12.433, 13.154], [8.078, 4.441, 10.118], [8.482, 0.697, 10.829], [12.724, 2.845, 8.985], [9.045, 3.535, 7.684], [13.461, 6.536, 7.638], [9.2, 3.531, 1.874], [1.34, 3.702, 5.994], [2.382, 13.25, 0.365], [10.685, 7.099, 7.309], [6.767, 13.026, 9.961], [8.342, 11.663, 8.116], [2.934, 3.255, 11.209], [13.074, 2.499, 3.122], [2.168, 2.689, 1.109], [4.674, 1.598, 12.644], [1.941, 8.052, 4.334], [12.534, 13.189, 7.822], [4.894, 7.841, 5.863], [10.917, 10.115, 4.243], [6.677, 7.073, 12.012], [3.111, 13.354, 9.11], [7.447, 7.588, 7.047], [7.328, 0.465, 5.791], [10.571, 6.609, 13.646], [6.209, 3.782, 13.443], [6.551, 4.451, 4.803], [1.036, 13.856, 5.017], [11.189, 9.823, 7.042], [8.139, 10.531, 4.059], [3.702, 4.752, 2.148], [1.549, 9.572, 6.697], [7.906, 10.418, 14.299], [6.988, 0.142, 0.687], [13.765, 6.806, 4.314], [5.013, 2.81, 8.441], [4.947, 11.309, 3.13], [2.243, 11.335, 2.339], [10.181, 13.32, 12.162], [4.863, 10.055, 9.359], [12.775, 12.711, 2.39], [14.137, 10.527, 9.252], [13.947, 5.698, 1.724], [2.85, 6.484, 9.244]]}}, "structure_relaxed_by_dft": {"cubic_cell_side_angstrom": 14.331, "positions_angstrom": {"Si": [[3.232, 8.323, 7.846], [1.348, 7.479, 11.358], [1.597, 1.241, 6.868], [5.679, 3.239, 2.962], [14.288, 0.664, 8.485], [10.989, 0.464, 14.094], [5.092, 0.141, 5.848], [5.58, 8.783, 13.979], [3.857, 1.058, 7.628], [13.465, 3.991, 6.838], [12.317, 7.995, 13.432], [13.354, 0.244, 4.152], [6.879, 9.214, 8.843], [7.096, 2.984, 6.602], [7.119, 2.56, 1.188], [7.985, 9.153, 1.958]], "Te": [[13.478, 14.28, 0.195], [6.034, 7.542, 1.837], [11.526, 0.378, 5.889], [13.373, 6.43, 11.737], [10.551, 2.91, 13.841], [14.004, 8.536, 0.858], [7.942, 8.609, 11.119], [11.088, 10.126, 10.375], [10.228, 8.019, 2.191], [11.814, 10.428, 12.957], [4.134, 1.455, 3.912], [3.306, 9.873, 13.582], [9.875, 6.675, 10.465], [1.355, 3.003, 13.029], [4.64, 12.012, 5.935], [2.832, 6.679, 13.278], [11.836, 3.858, 4.804], [1.169, 10.018, 11.077], [9.618, 13.655, 1.568], [1.066, 13.992, 10.502], [3.986, 12.503, 13.157], [8.696, 4.19, 10.395], [9.045, 0.41, 10.223], [13.013, 2.783, 9.013], [9.298, 3.526, 7.751], [13.205, 6.399, 7.626], [9.364, 3.419, 1.953], [1.461, 3.594, 5.988], [2.503, 13.474, 1.036], [10.557, 6.71, 6.648], [7.11, 12.806, 10.223], [8.151, 11.294, 8.077], [3.348, 3.346, 11.081], [13.29, 2.452, 2.905], [2.699, 2.523, 0.969], [5.366, 1.799, 12.006], [1.918, 8.125, 4.307], [12.762, 13.118, 7.754], [4.643, 7.376, 5.971], [10.691, 10.758, 4.444], [5.443, 7.174, 12.006], [3.794, 13.879, 9.67], [6.905, 7.044, 7.61], [7.542, 0.568, 6.058], [10.163, 6.785, 14.055], [6.56, 3.879, 13.458], [7.191, 4.516, 4.569], [1.273, 13.806, 5.048], [10.703, 9.438, 6.839], [7.899, 10.552, 4.086], [3.781, 4.799, 2.262], [1.545, 9.705, 6.517], [7.405, 10.531, 14.224], [7.098, 0.081, 0.651], [13.933, 6.416, 4.316], [4.952, 3.352, 7.915], [5.011, 11.516, 3.266], [2.315, 11.231, 2.531], [11.191, 13.885, 11.726], [4.505, 9.972, 9.286], [12.908, 12.729, 2.407], [13.617, 9.776, 9.097], [0.128, 5.934, 1.644], [2.141, 6.393, 9.161]]}}, "run_times": ["a learned potential's quench at 0.5 K/ps in LAMMPS, 4 melts to a run, 4 runs (400 atoms): 5,712 to 5,797 s each on 4 vCPUs (AMD EPYC).", "a learned potential's quench of 6 small cells in LAMMPS (80 atoms): 185 s on 4 vCPUs (AMD EPYC).", "r²SCAN-D3 relaxation, 6 runs (80 atoms): 389 to 1,186 s each on 16 vCPUs (AMD EPYC, Intel Xeon).", "r²SCAN-D3 single point, 6 runs (80 atoms): 29 to 65 s each on 16 vCPUs (Intel Xeon).", "HSE06 single point, 6 runs (80 atoms): 264 to 560 s each on 16 vCPUs (Intel Xeon)."]}